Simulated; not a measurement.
{"material": "amorphous Al₆₀Ta₃₀Si₁₀ oxide", "family": "silicate, aluminate and oxynitride glasses", "design": {"Al": 60, "Mg": 0, "Sr": 0, "La": 0, "Y": 0, "Sc": 0, "Ta": 30, "Ti": 0, "nitrogen": 0}, "nominal_atomic_percent": {"Al": 21.05, "Ta": 10.53, "Si": 3.51, "O": 64.91}, "method": "One small cell of this glass, which a learned potential quenched from the melt. r²SCAN in the DFT code relaxed the atoms without spin, in a cell whose volume the potential had set, and HSE06 was run on the result. A gap lies between a cell's highest filled and lowest empty levels at Γ, so tail and defect states count. The formation energy is from the elements' crystals and O₂ and N₂ molecules, with no correction. The quench is many orders of magnitude faster than any real melt's, and the glass has no hydrogen or pores, so a deposited film may be denser or lighter. This composition may crystallise or unmix when it is really melted.", "check_against_measurements": "None of these values has been checked against measurements.", "atoms_in_the_cell": {"Al": 16, "O": 50, "Si": 3, "Ta": 8}, "shows_crystalline_order": false, "formation_energy_ev_per_atom": -3.038, "r2scan_gap_ev": 3.789, "hse06_gap_ev": 4.983, "relaxation": {"converged": true, "steps": 12, "energy_change_ev": -0.173, "largest_force_left_ev_per_angstrom": 0.011}, "structure_from_the_learned_potential": {"cubic_cell_side_angstrom": 10.093, "positions_angstrom": {"Al": [[6.431, 7.424, 3.971], [8.423, 3.392, 5.463], [1.671, 9.188, 6.335], [7.735, 8.027, 6.431], [1.444, 0.386, 3.917], [7.022, 9.361, 1.562], [0.217, 2.716, 9.929], [2.942, 6.664, 6.759], [5.921, 4.028, 6.945], [2.442, 2.919, 2.183], [4.677, 9.041, 5.406], [0.8, 4.52, 4.702], [6.245, 3.939, 3.861], [0.537, 3.044, 7.178], [5.121, 1.965, 8.461], [4.909, 9.429, 9.451]], "O": [[0.604, 6.228, 4.439], [4.6, 0.689, 5.515], [9.095, 2.173, 6.638], [4.823, 8.536, 3.694], [0.029, 6.722, 9.751], [3.326, 6.75, 2.305], [5.61, 5.786, 3.726], [6.217, 0.482, 8.757], [9.411, 3.133, 1.301], [9.763, 4.561, 6.361], [8.382, 7.549, 4.825], [10.052, 1.003, 3.293], [6.123, 8.066, 5.708], [6.916, 4.363, 5.542], [3.569, 6.086, 8.24], [9.532, 3.58, 4.082], [1.308, 1.981, 8.404], [1.338, 9.448, 8.005], [1.74, 2.119, 0.752], [6.384, 3.843, 2.068], [9.084, 1.508, 9.336], [9.894, 7.87, 2.591], [4.514, 3.502, 4.334], [3.173, 9.036, 0.191], [3.825, 0.718, 8.761], [7.606, 0.829, 2.011], [0.694, 9.62, 0.488], [2.658, 1.798, 3.528], [3.225, 5.812, 5.247], [5.251, 5.567, 0.258], [5.149, 2.945, 9.884], [6.024, 5.448, 7.859], [8.414, 6.845, 7.518], [2.371, 9.415, 2.865], [8.19, 9.6, 7.016], [2.005, 0.691, 5.618], [3.258, 8.352, 6.225], [1.792, 3.341, 5.869], [7.156, 7.978, 2.539], [1.219, 6.788, 7.113], [4.41, 2.957, 7.007], [8.064, 8.869, 0.205], [6.736, 2.612, 7.66], [3.84, 3.987, 1.8], [0.162, 4.109, 8.743], [5.376, 7.851, 8.903], [1.959, 4.309, 3.278], [5.322, 9.495, 1.135], [0.644, 8.845, 4.909], [7.371, 2.494, 4.147]], "Si": [[5.065, 6.266, 8.859], [9.91, 7.58, 4.211], [5.26, 4.063, 0.915]], "Ta": [[1.969, 0.428, 9.369], [7.95, 1.092, 7.97], [3.67, 5.315, 3.534], [3.734, 8.582, 2.038], [3.431, 2.173, 5.381], [9.675, 8.188, 0.757], [9.926, 5.913, 7.95], [8.718, 2.147, 2.732]]}}, "structure_relaxed_by_dft": {"cubic_cell_side_angstrom": 10.093, "positions_angstrom": {"Al": [[6.279, 7.406, 3.955], [8.411, 3.392, 5.427], [1.705, 9.207, 6.304], [7.778, 8.016, 6.421], [1.457, 0.419, 3.899], [7.034, 9.332, 1.609], [0.204, 2.73, 9.949], [2.936, 6.674, 6.796], [5.916, 4.031, 6.937], [2.461, 2.92, 2.168], [4.689, 9.043, 5.418], [0.782, 4.498, 4.705], [6.217, 3.917, 3.84], [0.513, 3.055, 7.176], [5.133, 1.975, 8.482], [4.918, 9.432, 9.474]], "O": [[0.692, 6.214, 4.401], [4.621, 0.696, 5.532], [9.064, 2.183, 6.636], [4.742, 8.505, 3.718], [0.071, 6.728, 9.718], [3.255, 6.759, 2.298], [5.557, 5.753, 3.687], [6.223, 0.487, 8.777], [9.388, 3.161, 1.297], [9.767, 4.584, 6.354], [8.52, 7.534, 4.9], [10.068, 1.03, 3.269], [6.146, 8.044, 5.693], [6.905, 4.374, 5.528], [3.509, 6.114, 8.301], [9.527, 3.576, 4.066], [1.293, 1.95, 8.377], [1.376, 9.432, 7.986], [1.744, 2.154, 0.735], [6.388, 3.826, 2.055], [9.072, 1.488, 9.326], [9.926, 7.846, 2.586], [4.493, 3.511, 4.354], [3.169, 9.001, 0.18], [3.823, 0.72, 8.779], [7.659, 0.815, 1.951], [0.687, 9.667, 0.456], [2.694, 1.795, 3.516], [3.256, 5.841, 5.275], [5.241, 5.595, 0.275], [5.119, 2.973, 9.885], [5.943, 5.451, 7.849], [8.396, 6.807, 7.552], [2.353, 9.453, 2.791], [8.209, 9.58, 7.072], [2.026, 0.708, 5.604], [3.285, 8.362, 6.272], [1.782, 3.314, 5.876], [7.139, 7.999, 2.646], [1.187, 6.823, 7.067], [4.4, 2.953, 6.999], [8.109, 8.757, 0.289], [6.727, 2.629, 7.682], [3.838, 4.018, 1.814], [0.146, 4.095, 8.732], [5.367, 7.856, 8.898], [1.971, 4.27, 3.303], [5.33, 9.468, 1.159], [0.731, 8.852, 4.854], [7.357, 2.497, 4.122]], "Si": [[5.023, 6.273, 8.879], [9.984, 7.564, 4.212], [5.254, 4.085, 0.92]], "Ta": [[1.97, 0.43, 9.34], [7.943, 1.104, 7.962], [3.608, 5.34, 3.535], [3.704, 8.578, 2.012], [3.451, 2.183, 5.39], [9.753, 8.167, 0.76], [9.931, 5.917, 7.94], [8.707, 2.146, 2.703]]}}, "run_times": ["a learned potential's quench at 7 K/ps in LAMMPS, 4 melts to a run, 4 runs (399 atoms): 3,192 to 3,708 s each on 4 vCPUs (AMD EPYC).", "a learned potential's quench of 6 small cells in LAMMPS (77 atoms): 175 s on 4 vCPUs (AMD EPYC).", "r²SCAN relaxation, 6 runs (77 to 83 atoms): 42 to 90 s each on 16 vCPUs (Intel Xeon).", "r²SCAN single point, 6 runs (77 to 83 atoms): 8 to 14 s each on 16 vCPUs (Intel Xeon).", "HSE06 single point, 6 runs (77 to 83 atoms): 16 to 31 s each on 16 vCPUs (Intel Xeon)."]}